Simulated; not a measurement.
{"formula": "Sr3Rh4Zn2", "space_group": "C2/m", "property": "magnetic ground state among collinear orders", "method": {"name": "r²SCAN", "program": "dft", "known_error": "On metals with no moment on V to Ni or in an f shell in our tests, it told rightly whether a magnet has a net moment or is an antiferromagnet in 4 of 7, gave moments to 7 of 18 that have no magnetic order, and made weak magnets' moments several times too large. Its competing phases and elements may have used any of our builds. Put on one zero, their energies agreed within 0.13 meV per atom in nine of ten, but about one magnetic run in fifty ended in another state."}, "notes": ["The moments are spins alone, and a site's is that within a sphere whose radius is about 0.4 of its atom's shortest bond.", "A label such as Rh1 counts that element's sites, in the structure's order."], "caution": "Some of these results are doubtful; see the notes after them.", "values": {"magnetic_order": "ferromagnetic", "kind_of_order_is_decided_in_this_method": false, "net_moment_μB_per_formula_unit": 0.36, "magnetisation_T": 0.021, "site_moments_μB": {"Rh1": 0.13, "Rh2": 0.07}, "spin_polarisation_at_fermi_level_percent": -37, "list_of_orders": [{"order": "parallel spins", "energy_meV_per_magnetic_atom": 0}, {"order": "no moments", "energy_meV_per_magnetic_atom": 0.6}]}, "structure": {"cell": {"a": 10.973, "b": 4.343, "c": 8.516, "beta": 100.73}, "sites": [["Sr", "2a", 0, 0, 0], ["Sr", "4i", 0.3716, 0, 0.6234], ["Rh", "4i", 0.0818, 0, 0.6343], ["Rh", "4i", 0.2463, 0, 0.9222], ["Zn", "4i", 0.3338, 0, 0.2251]], "relaxed_in": "r²SCAN", "starting_structure": "a guess, made by putting other elements into another crystal's structure, and relaxing or resizing it with learned potentials"}, "ground_state": {"method": "r²SCAN", "program": "dft", "energy_above_hull_meV_per_atom": 4}, "notes_on_the_results": {"notes": ["By their coarse meshes of k-points, the list's energies can be several meV off.", "The polarisation is averaged over about 0.1 eV, and is negative since it favours the minority spin.", "The magnetic order is undecided, since the lowest states are too close to rank with confidence. One of them has no moments, and the values are for another. DFT often gives a metal weak moments that the real one lacks, so this one's may not be real.", "This is the lowest state found from seven collinear starts. The list's distances and energies, per Rh, are from rougher runs with fewer k-points, on the structure relaxed from parallel spins. With the two compared states relaxed and with the full k-points, the best other state lies 0.2 meV per Rh higher."]}}